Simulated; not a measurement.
{"series": "Selective deposition: each precursor on a layer of CF₃COOH [trifluoroacetic acid] on amorphous Al₂O₃ with 7.2 OH per nm²", "what_changes": "the precursor", "about": "These values are gathered from the members' own records, and the series may have further members that aren't given here. A pair of members is compared in the methods that have both. The methods disagree on it if two put it in opposite orders, each by more than any stated margin, and it's otherwise too close to tell if one is within that margin. Signs are counted likewise. A percentage is null where the mean size is within the margin. Agreement between methods doesn't show that they're right.", "quantities": [{"quantity": "the whole precursor's adsorption energy on the full layer, in eV", "methods_and_checks": ["Plane-wave PAW DFT on slabs in the DFT code. Learned potentials proposed the structures, r²SCAN+rVV10 converged them, and any other method is a single point on those. Energies have no zero-point terms. Each member has the fastest of its searched reactions, by transition-state theory at 250 °C and 10 Pa, so the sort can change along the series. A product can fall back until its by-product leaves, or until a further step uses it up, which is assumed to take a second. An H atom that splits off an arriving molecule on a metal is assumed not to return. The layer is one packing in a small periodic cell, on an ideal slab, and a missing molecule repeats in every cell. A real layer has a range of gaps, and boundaries and dirt, and can spread aside to make room. A co-reactant can also change it, as by hydrolysing a silane's remaining ligands. So these numbers don't say whether a real film grows. No barrier in a layer has been checked against a measurement. Forty cases on layers were searched again, from another seed and with twice the effort. In r²SCAN+rVV10, 76 bound states moved by 0.06 eV on average (5% of the binding), and three were lower by 0.2 to 0.9 eV. 126 reactions' tops moved by 0.15 eV (13% of their mean distance from the gas's level): 12 were lower by 0.2 to 1.3 eV, and 14 higher by 0.2 to 1.0. So the fastest rate at 250 °C moved over a hundredfold on 17 of 75 faces. Both searches share their potentials and their rules for sites, and can miss the same path. These are calculated steps on ideal slabs, and no forecast of whether or where a film grows, even where the methods agree. A rule that we built on such steps called 22 of 50 published cases of selective deposition rightly (44%), where always saying “no selectivity” gets 25."], "members": [{"member": "Mo(CO)₆ [hexacarbonylmolybdenum]", "r²SCAN+rVV10": -0.63, "rev-vdW-DF2": -0.46, "optB88-vdW": -0.79, "HSE06-D3(BJ)": -0.54, "ωB97M-V": -0.65}, {"member": "MoCl₅ [molybdenum pentachloride]", "r²SCAN+rVV10": -0.87, "rev-vdW-DF2": -0.56, "optB88-vdW": -0.96, "HSE06-D3(BJ)": -0.76}, {"member": "MoO₂Cl₂ [dichlorodioxomolybdenum]", "r²SCAN+rVV10": -0.79, "rev-vdW-DF2": -0.49, "optB88-vdW": -0.81, "HSE06-D3(BJ)": -0.71, "ωB97M-V": -0.77}], "agreement": {"margin": 0.1, "all methods": {"on_each_member's_sign": {"agree": 3, "disagree": 0}, "on_each_pair's_order": {"agree": 0, "disagree": 0, "too_close_to_tell": 3}}, "rev-vdW-DF2 against r²SCAN+rVV10": {"on_each_member's_sign": {"agree": 3, "disagree": 0}, "on_each_pair's_order": {"agree": 0, "disagree": 0, "too_close_to_tell": 3}, "mean_difference": 0.26, "mean_absolute_difference_as_percent_of_the_mean_size": 34.1, "mean_absolute_difference_in_changes_between_members_as_percent_of_their_mean_size": 58.3}, "optB88-vdW against r²SCAN+rVV10": {"on_each_member's_sign": {"agree": 3, "disagree": 0}, "on_each_pair's_order": {"agree": 1, "disagree": 0, "too_close_to_tell": 2}, "mean_difference": -0.09, "mean_absolute_difference_as_percent_of_the_mean_size": 11.8, "mean_absolute_difference_in_changes_between_members_as_percent_of_their_mean_size": 58.3}, "HSE06-D3(BJ) against r²SCAN+rVV10": {"on_each_member's_sign": {"agree": 3, "disagree": 0}, "on_each_pair's_order": {"agree": 2, "disagree": 0, "too_close_to_tell": 1}, "mean_difference": 0.0933, "mean_absolute_difference_as_percent_of_the_mean_size": 12.2, "mean_absolute_difference_in_changes_between_members_as_percent_of_their_mean_size": 12.5}, "ωB97M-V against r²SCAN+rVV10": {"on_each_member's_sign": {"agree": 2, "disagree": 0}, "on_each_pair's_order": {"agree": 1, "disagree": 0}, "mean_difference": 0.0, "mean_absolute_difference_as_percent_of_the_mean_size": 2.8, "mean_absolute_difference_in_changes_between_members_as_percent_of_their_mean_size": 25.0}}}, {"quantity": "the energy of the fastest reaction's top on the full layer, from the reactants, in eV", "methods_and_checks": ["Plane-wave PAW DFT on slabs in the DFT code. Learned potentials proposed the structures, r²SCAN+rVV10 converged them, and any other method is a single point on those. Energies have no zero-point terms. Each member has the fastest of its searched reactions, by transition-state theory at 250 °C and 10 Pa, so the sort can change along the series. A product can fall back until its by-product leaves, or until a further step uses it up, which is assumed to take a second. An H atom that splits off an arriving molecule on a metal is assumed not to return. The layer is one packing in a small periodic cell, on an ideal slab, and a missing molecule repeats in every cell. A real layer has a range of gaps, and boundaries and dirt, and can spread aside to make room. A co-reactant can also change it, as by hydrolysing a silane's remaining ligands. So these numbers don't say whether a real film grows. No barrier in a layer has been checked against a measurement. Forty cases on layers were searched again, from another seed and with twice the effort. In r²SCAN+rVV10, 76 bound states moved by 0.06 eV on average (5% of the binding), and three were lower by 0.2 to 0.9 eV. 126 reactions' tops moved by 0.15 eV (13% of their mean distance from the gas's level): 12 were lower by 0.2 to 1.3 eV, and 14 higher by 0.2 to 1.0. So the fastest rate at 250 °C moved over a hundredfold on 17 of 75 faces. Both searches share their potentials and their rules for sites, and can miss the same path. These are calculated steps on ideal slabs, and no forecast of whether or where a film grows, even where the methods agree. A rule that we built on such steps called 22 of 50 published cases of selective deposition rightly (44%), where always saying “no selectivity” gets 25."], "members": [{"member": "Mo(CO)₆ [hexacarbonylmolybdenum]", "note": "[C₂F₃O₂]* + Mo(CO)₆ → [C₂F₃O₂]Mo(CO)₅* + CO, where the inhibitor's group is in square brackets.", "r²SCAN+rVV10": 0.94, "rev-vdW-DF2": 1.19, "optB88-vdW": 0.74, "HSE06-D3(BJ)": 1.12, "ωB97M-V": 0.81}, {"member": "MoCl₅ [molybdenum pentachloride]", "note": "O–H* + MoCl₅ → O–MoCl₄* + HCl. Somewhere on its path other bonds changed too, or an inhibitor was pushed up.", "r²SCAN+rVV10": 1.2, "rev-vdW-DF2": 1.52, "optB88-vdW": 1.16, "HSE06-D3(BJ)": 1.36}, {"member": "MoO₂Cl₂ [dichlorodioxomolybdenum]", "note": "O–H* + MoO₂Cl₂ → O–MoO₂Cl* + HCl. Somewhere on its path other bonds changed too, or an inhibitor was pushed up.", "r²SCAN+rVV10": 0.68, "rev-vdW-DF2": 0.97, "optB88-vdW": 0.66, "HSE06-D3(BJ)": 0.82, "ωB97M-V": 0.76}], "agreement": {"margin": 0.1, "all methods": {"on_each_member's_sign": {"agree": 3, "disagree": 0}, "on_each_pair's_order": {"agree": 2, "disagree": 0, "too_close_to_tell": 1}}, "rev-vdW-DF2 against r²SCAN+rVV10": {"on_each_member's_sign": {"agree": 3, "disagree": 0}, "on_each_pair's_order": {"agree": 3, "disagree": 0}, "mean_difference": 0.287, "mean_absolute_difference_as_percent_of_the_mean_size": 30.5, "mean_absolute_difference_in_changes_between_members_as_percent_of_their_mean_size": 13.5}, "optB88-vdW against r²SCAN+rVV10": {"on_each_member's_sign": {"agree": 3, "disagree": 0}, "on_each_pair's_order": {"agree": 2, "disagree": 0, "too_close_to_tell": 1}, "mean_difference": -0.0867, "mean_absolute_difference_as_percent_of_the_mean_size": 9.2, "mean_absolute_difference_in_changes_between_members_as_percent_of_their_mean_size": 34.6}, "HSE06-D3(BJ) against r²SCAN+rVV10": {"on_each_member's_sign": {"agree": 3, "disagree": 0}, "on_each_pair's_order": {"agree": 3, "disagree": 0}, "mean_difference": 0.16, "mean_absolute_difference_as_percent_of_the_mean_size": 17.0, "mean_absolute_difference_in_changes_between_members_as_percent_of_their_mean_size": 7.7}, "ωB97M-V against r²SCAN+rVV10": {"on_each_member's_sign": {"agree": 2, "disagree": 0}, "on_each_pair's_order": {"agree": 0, "disagree": 0, "too_close_to_tell": 1}, "mean_difference": -0.025, "mean_absolute_difference_as_percent_of_the_mean_size": 13.0, "mean_absolute_difference_in_changes_between_members_as_percent_of_their_mean_size": 80.8}}}, {"quantity": "the whole precursor's adsorption energy on the layer with one molecule missing, in eV", "methods_and_checks": ["Plane-wave PAW DFT on slabs in the DFT code. Learned potentials proposed the structures, r²SCAN+rVV10 converged them, and any other method is a single point on those. Energies have no zero-point terms. Each member has the fastest of its searched reactions, by transition-state theory at 250 °C and 10 Pa, so the sort can change along the series. A product can fall back until its by-product leaves, or until a further step uses it up, which is assumed to take a second. An H atom that splits off an arriving molecule on a metal is assumed not to return. The layer is one packing in a small periodic cell, on an ideal slab, and a missing molecule repeats in every cell. A real layer has a range of gaps, and boundaries and dirt, and can spread aside to make room. A co-reactant can also change it, as by hydrolysing a silane's remaining ligands. So these numbers don't say whether a real film grows. No barrier in a layer has been checked against a measurement. Forty cases on layers were searched again, from another seed and with twice the effort. In r²SCAN+rVV10, 76 bound states moved by 0.06 eV on average (5% of the binding), and three were lower by 0.2 to 0.9 eV. 126 reactions' tops moved by 0.15 eV (13% of their mean distance from the gas's level): 12 were lower by 0.2 to 1.3 eV, and 14 higher by 0.2 to 1.0. So the fastest rate at 250 °C moved over a hundredfold on 17 of 75 faces. Both searches share their potentials and their rules for sites, and can miss the same path. These are calculated steps on ideal slabs, and no forecast of whether or where a film grows, even where the methods agree. A rule that we built on such steps called 22 of 50 published cases of selective deposition rightly (44%), where always saying “no selectivity” gets 25."], "members": [{"member": "Mo(CO)₆ [hexacarbonylmolybdenum]", "r²SCAN+rVV10": -1.06, "rev-vdW-DF2": -0.78, "optB88-vdW": -1.17, "HSE06-D3(BJ)": -0.95, "ωB97M-V": -1.12}, {"member": "MoCl₅ [molybdenum pentachloride]", "r²SCAN+rVV10": -1.27, "rev-vdW-DF2": -0.98, "optB88-vdW": -1.32, "HSE06-D3(BJ)": -1.21}, {"member": "MoO₂Cl₂ [dichlorodioxomolybdenum]", "r²SCAN+rVV10": -1.2, "rev-vdW-DF2": -0.92, "optB88-vdW": -1.16, "HSE06-D3(BJ)": -1.19, "ωB97M-V": -1.13}], "agreement": {"margin": 0.1, "all methods": {"on_each_member's_sign": {"agree": 3, "disagree": 0}, "on_each_pair's_order": {"agree": 1, "disagree": 0, "too_close_to_tell": 2}}, "rev-vdW-DF2 against r²SCAN+rVV10": {"on_each_member's_sign": {"agree": 3, "disagree": 0}, "on_each_pair's_order": {"agree": 2, "disagree": 0, "too_close_to_tell": 1}, "mean_difference": 0.283, "mean_absolute_difference_as_percent_of_the_mean_size": 24.1, "mean_absolute_difference_in_changes_between_members_as_percent_of_their_mean_size": 4.8}, "optB88-vdW against r²SCAN+rVV10": {"on_each_member's_sign": {"agree": 3, "disagree": 0}, "on_each_pair's_order": {"agree": 1, "disagree": 0, "too_close_to_tell": 2}, "mean_difference": -0.04, "mean_absolute_difference_as_percent_of_the_mean_size": 5.7, "mean_absolute_difference_in_changes_between_members_as_percent_of_their_mean_size": 71.4}, "HSE06-D3(BJ) against r²SCAN+rVV10": {"on_each_member's_sign": {"agree": 3, "disagree": 0}, "on_each_pair's_order": {"agree": 2, "disagree": 0, "too_close_to_tell": 1}, "mean_difference": 0.06, "mean_absolute_difference_as_percent_of_the_mean_size": 5.1, "mean_absolute_difference_in_changes_between_members_as_percent_of_their_mean_size": 47.6}, "ωB97M-V against r²SCAN+rVV10": {"on_each_member's_sign": {"agree": 2, "disagree": 0}, "on_each_pair's_order": {"agree": 0, "disagree": 0, "too_close_to_tell": 1}, "mean_difference": 0.005, "mean_absolute_difference_as_percent_of_the_mean_size": 5.8, "mean_absolute_difference_in_changes_between_members_as_percent_of_their_mean_size": 92.9}}}, {"quantity": "the energy of the fastest reaction's top on the layer with one molecule missing, from the reactants, in eV", "methods_and_checks": ["Plane-wave PAW DFT on slabs in the DFT code. Learned potentials proposed the structures, r²SCAN+rVV10 converged them, and any other method is a single point on those. Energies have no zero-point terms. Each member has the fastest of its searched reactions, by transition-state theory at 250 °C and 10 Pa, so the sort can change along the series. A product can fall back until its by-product leaves, or until a further step uses it up, which is assumed to take a second. An H atom that splits off an arriving molecule on a metal is assumed not to return. The layer is one packing in a small periodic cell, on an ideal slab, and a missing molecule repeats in every cell. A real layer has a range of gaps, and boundaries and dirt, and can spread aside to make room. A co-reactant can also change it, as by hydrolysing a silane's remaining ligands. So these numbers don't say whether a real film grows. No barrier in a layer has been checked against a measurement. Forty cases on layers were searched again, from another seed and with twice the effort. In r²SCAN+rVV10, 76 bound states moved by 0.06 eV on average (5% of the binding), and three were lower by 0.2 to 0.9 eV. 126 reactions' tops moved by 0.15 eV (13% of their mean distance from the gas's level): 12 were lower by 0.2 to 1.3 eV, and 14 higher by 0.2 to 1.0. So the fastest rate at 250 °C moved over a hundredfold on 17 of 75 faces. Both searches share their potentials and their rules for sites, and can miss the same path. These are calculated steps on ideal slabs, and no forecast of whether or where a film grows, even where the methods agree. A rule that we built on such steps called 22 of 50 published cases of selective deposition rightly (44%), where always saying “no selectivity” gets 25."], "members": [{"member": "Mo(CO)₆ [hexacarbonylmolybdenum]", "note": "[C₂F₃O₂]* + Mo(CO)₆ → [C₂F₃O₂]Mo(CO)₅* + CO, where the inhibitor's group is in square brackets. Somewhere on its path other bonds changed too, or an inhibitor was pushed up.", "r²SCAN+rVV10": 0.51, "rev-vdW-DF2": 0.75, "optB88-vdW": 0.32, "HSE06-D3(BJ)": 0.56, "ωB97M-V": 0.32}, {"member": "MoCl₅ [molybdenum pentachloride]", "note": "O–H* + MoCl₅ → O–MoCl₄* + HCl.", "r²SCAN+rVV10": -0.49, "rev-vdW-DF2": -0.26, "optB88-vdW": -0.6, "HSE06-D3(BJ)": -0.43}, {"member": "MoO₂Cl₂ [dichlorodioxomolybdenum]", "note": "O–H* + MoO₂Cl₂ → O–MoO₂Cl* + HCl.", "r²SCAN+rVV10": -0.31, "rev-vdW-DF2": -0.03, "optB88-vdW": -0.28, "HSE06-D3(BJ)": -0.37, "ωB97M-V": -0.37}], "agreement": {"margin": 0.1, "all methods": {"on_each_member's_sign": {"agree": 2, "disagree": 0, "too_close_to_tell": 1}, "on_each_pair's_order": {"agree": 2, "disagree": 0, "too_close_to_tell": 1}}, "rev-vdW-DF2 against r²SCAN+rVV10": {"on_each_member's_sign": {"agree": 2, "disagree": 0, "too_close_to_tell": 1}, "on_each_pair's_order": {"agree": 3, "disagree": 0}, "mean_difference": 0.25, "mean_absolute_difference_as_percent_of_the_mean_size": 57.3, "mean_absolute_difference_in_changes_between_members_as_percent_of_their_mean_size": 5.0}, "optB88-vdW against r²SCAN+rVV10": {"on_each_member's_sign": {"agree": 3, "disagree": 0}, "on_each_pair's_order": {"agree": 3, "disagree": 0}, "mean_difference": -0.09, "mean_absolute_difference_as_percent_of_the_mean_size": 25.2, "mean_absolute_difference_in_changes_between_members_as_percent_of_their_mean_size": 22.0}, "HSE06-D3(BJ) against r²SCAN+rVV10": {"on_each_member's_sign": {"agree": 3, "disagree": 0}, "on_each_pair's_order": {"agree": 2, "disagree": 0, "too_close_to_tell": 1}, "mean_difference": 0.0167, "mean_absolute_difference_as_percent_of_the_mean_size": 13.0, "mean_absolute_difference_in_changes_between_members_as_percent_of_their_mean_size": 12.0}, "ωB97M-V against r²SCAN+rVV10": {"on_each_member's_sign": {"agree": 2, "disagree": 0}, "on_each_pair's_order": {"agree": 1, "disagree": 0}, "mean_difference": -0.125, "mean_absolute_difference_as_percent_of_the_mean_size": 30.5, "mean_absolute_difference_in_changes_between_members_as_percent_of_their_mean_size": 15.9}}}]}